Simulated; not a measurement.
{"formula": "Rh3Zn2Sn", "space_group": "P-3m1", "property": "Bader charges", "method": {"name": "r²SCAN, with Bader's analysis of the density", "program": "our DFT code", "known_error": "In our tests on over 100 crystals, our DFT code's and VASP's mean charges of an element differed by 0.01 e in the median, and by about 0.3 e at most, in perchlorates, where our DFT code's match a calculation with all the electrons."}, "notes": ["A Bader charge is not an oxidation state: in a salt it's usually smaller, and in an alloy it also counts how the atoms share the space.", "Our own script averages the atoms' charges, and gives any maximum of the density on a bond between two like atoms of a non-metal or metalloid to those atoms.", "Electrons between the atoms, as in an electride, count as an atom's unless the density has a maximum there.", "The values leave out spin–orbit coupling."], "structure": {"cell": {"a": 4.328, "c": 5.324}, "sites": [["Rh", "1a", 0, 0, 0], ["Rh", "2d", "1/3", "2/3", 0.3332], ["Zn", "2d", "1/3", "2/3", 0.8494], ["Sn", "1b", 0, 0, 0.5]], "relaxed_in": "r²SCAN", "starting_structure": "a guess, made by putting other elements into another crystal's structure, and relaxing or resizing it with learned potentials"}, "values": {"mean_charges_e": {"Rh": -0.6, "Zn": 0.49, "Sn": 0.81}, "mean_basin_volumes_Å3": {"Rh": 16.8, "Zn": 10.9, "Sn": 14.4}}, "ground_state": {"method": "r²SCAN", "program": "our DFT code", "energy_above_hull_meV_per_atom": 0, "magnetic_order": "none"}, "run_times": {"this_property": ["Our DFT code, r²SCAN single point with Bader charges (6 atoms, 1,152 k-points): 21 s on 4 vCPUs (AMD EPYC)."]}}